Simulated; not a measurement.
{"formula": "Cs2NaScP2", "space_group": "Ibam", "property": "phonon spectrum", "method": {"name": "harmonic phonons by finite displacements in r²SCAN+rVV10", "program": "The DFT code for the forces and phonopy 4.13 for the interpolation, with our own scripts for the force constants and sums", "known_error": "In our tests of r²SCAN on insulators without moments, the highest optical frequency at Γ, without any longitudinal shift, was typically 1.3% from the measured one (91 crystals) and the entropy at 298 K 1.2% (62), with nine in ten within about 6 and 4%, but one soft polar mode was 30% too low."}, "notes": ["The force constants are from frozen waves at 5 distinct wavevectors, on a superlattice that is at least 13 Å across.", "The LO–TO splitting is from Born charges and ε∞ found by perturbation theory with r²SCAN.", "The optical frequencies at Γ are without the shift of the longitudinal modes.", "The sums over the modes are given whether or not the crystal survives to each temperature, and leave out anharmonicity and thermal expansion.", "An instability between the calculated wavevectors could be missed, as could a weak one to a uniform strain.", "The Debye temperature is that of a Debye spectrum with the same mean frequency, and can lie far from the usual one, which rests on the sound waves.", "The dispersion's lines are in the reciprocal axes of the conventional cell, and run from Γ up to the wave that doubles the primitive cell. A point with * is interpolated, which is least sure for the lowest branches, and can make a real mode imaginary. At ζ = 0 the longitudinal modes have their shift for that direction.", "Wavevectors q are in the reciprocal axes of the conventional cell. After ≡ comes the shortest equivalent one.", "The remaining notes are on the crystal's structure and ground state.", "The gap in r²SCAN+rVV10 is typically 20 to 30% too narrow, by our tests."], "values": {"has_imaginary_modes": false, "highest_frequency_cm-1": 350, "optical_frequencies_at_gamma_cm-1": [47, 47, 57, 57, 58, 58, 63, 65, 73, 73, 74, 106, 135, 139, 140, 142, 153, 155, 170, 182, 182, 190, 194, 212, 215, 250, 262, 272, 273, 291, 317, 320, 340], "highest_longitudinal_frequency_at_gamma_cm-1": 350, "frequencies_at_zone_boundary_cm-1": {"q = (0, 0, 1) ≡ (0, 1, 0)": [30, 30, 40, 40, 41, 42, 56, 63, 63, 63, 69, 70, 77, 78, 111, 131, 135, 140, 142, 153, 155, 160, 183, 188, 194, 194, 211, 215, 250, 262, 272, 272, 292, 324, 340, 344], "q = (1/2, 1/2, 0)": [39, 43, 43, 44, 46, 48, 56, 59, 60, 63, 68, 72, 83, 104, 107, 113, 131, 144, 151, 159, 165, 168, 176, 180, 182, 209, 209, 220, 250, 256, 271, 272, 298, 312, 340, 344], "q = (0, 1/2, 1/2)": [41, 41, 45, 45, 46, 46, 58, 58, 63, 63, 70, 70, 96, 96, 110, 110, 142, 142, 156, 156, 169, 169, 179, 179, 191, 191, 206, 206, 259, 259, 278, 278, 317, 317, 339, 339], "q = (1/2, 0, 1/2)": [45, 45, 47, 47, 50, 50, 52, 52, 65, 65, 68, 68, 109, 109, 124, 124, 127, 127, 151, 151, 171, 171, 174, 174, 199, 199, 205, 205, 258, 258, 282, 282, 318, 318, 322, 322]}, "dispersion_cm-1": {"(ζ, 0, 0)": {"ζ = 0": [0, 0, 0, 47, 47, 57, 57, 58, 58, 63, 65, 73, 73, 84, 106, 135, 139, 140, 142, 153, 155, 170, 182, 182, 190, 194, 212, 237, 250, 262, 272, 273, 291, 317, 340, 349], "ζ = 1/2*": [38, 42, 44, 45, 46, 49, 55, 58, 62, 63, 69, 71, 83, 102, 107, 115, 131, 144, 151, 159, 166, 168, 175, 180, 182, 208, 213, 217, 250, 256, 271, 271, 299, 313, 340, 344], "ζ = 1": [30, 30, 40, 40, 41, 42, 56, 63, 63, 63, 69, 70, 77, 78, 111, 131, 135, 140, 142, 153, 155, 160, 183, 188, 194, 194, 211, 215, 250, 262, 272, 272, 292, 324, 340, 344]}, "(0, ζ, 0)": {"ζ = 0": [0, 0, 0, 47, 47, 57, 57, 58, 58, 64, 65, 73, 73, 74, 129, 135, 139, 140, 142, 153, 155, 170, 182, 182, 193, 194, 212, 215, 250, 262, 272, 273, 291, 320, 340, 340], "ζ = 1/2*": [18, 18, 33, 44, 45, 49, 50, 60, 61, 66, 67, 71, 76, 77, 120, 135, 135, 140, 142, 153, 155, 165, 183, 185, 193, 194, 212, 215, 250, 262, 272, 272, 292, 322, 340, 342], "ζ = 1": [30, 30, 40, 40, 41, 42, 56, 63, 63, 63, 69, 70, 77, 78, 111, 131, 135, 140, 142, 153, 155, 160, 183, 188, 194, 194, 211, 215, 250, 262, 272, 272, 292, 324, 340, 344]}, "(0, 0, ζ)": {"ζ = 0": [0, 0, 0, 47, 47, 57, 57, 58, 58, 63, 65, 73, 74, 80, 106, 138, 139, 140, 142, 153, 155, 170, 182, 182, 190, 194, 212, 215, 250, 262, 272, 291, 317, 320, 340, 350], "ζ = 1/2*": [39, 44, 44, 45, 45, 49, 55, 61, 61, 65, 70, 71, 93, 98, 107, 113, 141, 143, 156, 156, 168, 170, 179, 181, 186, 194, 205, 207, 259, 259, 278, 278, 315, 321, 332, 344], "ζ = 1": [30, 30, 40, 40, 41, 42, 56, 63, 63, 63, 69, 70, 77, 78, 111, 131, 135, 140, 142, 153, 155, 160, 183, 188, 194, 194, 211, 215, 250, 262, 272, 272, 292, 324, 340, 344]}}, "density_of_states": {"bin_width_cm-1": 20, "percent_of_modes": [0, 3, 19, 11, 2, 7, 6, 8, 7, 9, 6, 0, 5, 4, 3, 4, 4, 2]}, "mean_frequency_cm-1": 153, "mean_frequency_by_element_cm-1": {"Cs": 57, "Na": 166, "Sc": 221, "P": 208}, "debye_temperature_of_the_mean_frequency_K": 293, "widest_gap_cm-1": 13, "branch_groups": [{"branches": 28, "range_cm-1": [0, 237], "kinetic_energy_percent": {"Cs": 43, "P": 26, "Na": 21, "Sc": 11}}, {"branches": 2, "range_cm-1": [250, 262], "kinetic_energy_percent": {"P": 53, "Sc": 43}}, {"branches": 6, "range_cm-1": [271, 350], "kinetic_energy_percent": {"P": 63, "Sc": 36}}], "zero_point_energy_meV_per_atom": 28.4, "vibrational_free_energy_meV_per_atom": {"50 K": 27, "100 K": 21, "200 K": -3, "298 K": -38, "600 K": -189, "1000 K": -448}, "vibrational_entropy_J_per_K_mol_atoms": {"50 K": 6.8, "100 K": 16.1, "200 K": 29.7, "298 K": 38.8, "600 K": 55.7, "1000 K": 68.3}, "isochoric_heat_capacity_J_per_K_mol_atoms": {"50 K": 9.9, "100 K": 16.8, "200 K": 22.0, "298 K": 23.5, "600 K": 24.6, "1000 K": 24.8}, "isochoric_specific_heat_at_298_K_J_per_g_K": 0.356, "mean_on_site_force_constant_N_per_m": {"Cs": 28, "Na": 40, "Sc": 152, "P": 90}, "rms_displacement_along_one_axis_at_298_K_Å": {"Cs": 0.149, "Na": 0.136, "Sc": 0.101, "P": 0.113}, "rms_displacement_along_one_axis_at_0_K_Å": {"Cs": 0.049, "Na": 0.07, "Sc": 0.047, "P": 0.057}, "rms_displacement_by_axis_at_298_K_Å": {"Cs": {"a": 0.154, "b": 0.138, "c": 0.154}, "Na": {"a": 0.121, "b": 0.15, "c": 0.135}, "Sc": {"a": 0.099, "b": 0.113, "c": 0.09}, "P": {"a": 0.111, "b": 0.123, "c": 0.104}}}, "structure": {"cell": {"a": 6.864, "b": 15.968, "c": 6.73}, "sites": [["Cs", "8j", 0.2123, 0.182, 0], ["Na", "4a", 0, 0, 0.25], ["Sc", "4b", 0.5, 0, 0.25], ["P", "8j", 0.2094, 0.4147, 0]], "relaxed_in": "r²SCAN+rVV10", "starting_structure": "a guess, made by putting other elements into another crystal's structure, and relaxing or resizing it with learned potentials"}, "ground_state": {"method": "r²SCAN+rVV10", "program": "dft", "energy_above_hull_meV_per_atom": 0, "magnetic_order": "none"}, "notes_on_the_results": {"notes": ["The zone's boundary is listed only where a wave doubles the cell. The softest mode there has 52% of its kinetic energy on Cs, 23% on P and 17% on Sc, and moves the atoms mostly along a."]}, "run_times": {"this_property": ["r²SCAN+rVV10 single point (12 atoms, 72 k-points): 32 s on 4 vCPUs (Intel Xeon).", "r²SCAN+rVV10 single point, 48 runs: from 7 s (12 atoms, 72 k-points) to 68 s (24 atoms, 36 k-points) on 16 vCPUs, summing to 20 min.", "r²SCAN DFPT permittivity and Born charges with their ground state (12 atoms, 48 k-points, further k-points of its own for the field's response): 19 s on 16 vCPUs (AMD EPYC).", "phonopy, phonon spectrum and thermal properties from given force constants (12 atoms): 3 s on 4 vCPUs (AMD EPYC).", "phonopy, phonon density of states from given force constants (12 atoms): 3 s on 4 vCPUs (AMD EPYC).", "phonopy, phonon dispersion from given force constants (12 atoms): 2 s on 4 vCPUs (AMD EPYC).", "Together these used 5.4 vCPU-hours."]}}